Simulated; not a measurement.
{"property": "segregation of a dopant, solute or vacancy to a planar fault", "host": "ZrN", "host_structure": "rock-salt", "fault": "coherent twin boundary through the cations on (1 1 1)", "guest": "a vacancy of N", "series": ["Guests on sites of N at the coherent twin boundary through the cations on (1 1 1) in rock-salt ZrN"], "definition": "A segregation energy is that of the cell with the guest at a site, less that with it at the reference, 9.3 Å from the fault's middle. A negative one means that the fault binds the guest. The crystal is mirrored across the boundary.", "method": "r²SCAN, with plane waves and PAW, in a fixed periodic cell of 252 sites, in which the faults lie 19 Å apart and the guest 9.7 Å from its images. The learned potential PET-MAD, which knows no charge, relaxed 12 starts, with the guest or its neighbours pushed off each site. r²SCAN relaxed every atom, from each ideal site, keeping each start's symmetry. The plane waves faded out smoothly about a cutoff of 510 eV, with Gaussian smearing of 0.2 eV, and energies are taken to zero width. It was relaxed on 3×3×1 k-points, and its energy is on 8×8×2. The DFT code's search for lower electronic states ran on each final structure, on the coarser mesh, and included magnetic ones. PBEsol and RPBE repeated the main sites as single points on r²SCAN's structures, at 480 and 480 eV. The structures were scaled by 0.993 for PBEsol and 1.007 for RPBE, which brings the pure host to that functional's own volume. There is no spin–orbit coupling, and no vibration or temperature. Neighbours are listed out to 2.80 Å, or to 1.22 times the nearest one's distance if that is more.", "known_errors": "These segregation energies haven't been checked against measurements. Wider or longer cells, or denser k-meshes, moved the energies of ten substitutional solutes in nonmagnetic elemental metals by 0.005 eV (5%) on average, and at most by 0.02. Larger cells weren't tried in compounds. A search with three times the starts and no symmetry changed one of 13 cases drawn at random, none of them an interstitial, by over 0.01 eV. That was Ni in TiN, by 0.06, which can leave its site in several directions. A metal's expansion is an estimate, corrected by the finer mesh's stress and a guessed stiffness, and can differ by 0.05 Å from its relaxed structure's.", "doubts": ["Some of these results are doubtful; see the notes after them."], "segregation_energy_on_the_site_nearest_the_fault's_middle_eV": {"r2SCAN": 0.0, "PBEsol": -0.006, "RPBE": -0.007}, "agreement": "Every method is within 0.01 of zero.", "sites": [{"height_ang": -1.4, "segregation_energy_eV": {"r2SCAN": 0.0, "PBEsol": -0.006, "RPBE": -0.007}, "r2SCAN": {"without_the_guest": {"neighbours_ang": "3 Zr at 2.266, 3 Zr at 2.339", "bader_charge_e": -1.92}, "neighbours_ang": "3 Zr at 2.292, 3 Zr at 2.388, 1 N at 2.740", "segregation_on_the_coarser_mesh_eV": -0.087}}, {"height_ang": -3.99, "segregation_energy_eV": {"r2SCAN": 0.081, "PBEsol": 0.045, "RPBE": 0.053}, "r2SCAN": {"without_the_guest": {"neighbours_ang": "3 Zr at 2.285, 3 Zr at 2.311", "bader_charge_e": -1.97}, "neighbours_ang": "3 Zr at 2.338, 3 Zr at 2.343", "segregation_on_the_coarser_mesh_eV": 0.033}}, {"height_ang": -6.66, "segregation_energy_eV": {"r2SCAN": -0.106}, "r2SCAN": {"without_the_guest": {"neighbours_ang": "6 Zr at 2.288", "bader_charge_e": -1.98}, "neighbours_ang": "6 Zr at 2.320", "segregation_on_the_coarser_mesh_eV": -0.146}}, {"height_ang": -9.3, "role": "the reference", "stands_at_eV": 0.0, "r2SCAN": {"without_the_guest": {"neighbours_ang": "6 Zr at 2.297", "bader_charge_e": -1.98}, "neighbours_ang": "6 Zr at 2.328"}}], "relaxation_volume_at_the_reference_from_the_cell's_pressure_r2SCAN_ang3": 0.2, "clean_fault_r2SCAN": {"energy_mJ_per_m2": 43.8, "expansion_along_the_normal_ang": 0.08, "volume_for_each_site_ang3": 12.1}, "perfect_crystal_r2SCAN": {"space_group": "Fm-3m (225)", "unstrained_cell_to_which_the_indices_refer": {"a_ang": 4.586, "b_ang": 4.586, "c_ang": 4.586, "alpha": 90.0, "beta": 90.0, "gamma": 90.0}, "bulk_modulus_at_fixed_shape_and_sites_GPa": 262}, "structures_r2SCAN": {"about": "The atoms are those nearest the guest, in Å from it, with z along the fault's normal.", "cell_ang": [[9.729, 0.0, 0.0], [-4.864, 8.425, 0.0], [0.0, 0.0, 37.212]], "at_a_height_of_-1.4_ang": ["Zr 1.637 -0.945 -1.296", "Zr 0.000 1.890 -1.296", "Zr -1.637 -0.945 -1.296", "Zr 1.666 0.962 1.415", "Zr 0.000 -1.923 1.415", "Zr -1.666 0.962 1.415", "N 0.000 0.000 2.740", "N 1.648 0.952 -2.600", "N 0.000 -1.903 -2.600", "N -1.648 0.952 -2.600", "N 1.634 2.830 0.012", "N -1.633 -2.830 0.012", "N 3.267 0.000 0.012", "N 1.633 -2.830 0.012", "N -3.267 0.000 0.012", "N -1.634 2.830 0.012", "Zr 0.000 0.000 -3.891", "Zr 3.222 1.860 -1.261", "Zr 0.000 -3.720 -1.261", "Zr -3.222 1.860 -1.261", "Zr 3.233 -1.867 1.395", "Zr 0.000 3.733 1.395", "Zr -3.233 -1.867 1.395"], "at_the_reference": ["Zr 1.645 0.950 1.347", "Zr 0.000 -1.899 1.347", "Zr 1.645 -0.950 -1.347", "Zr -1.645 0.950 1.347", "Zr 0.000 1.899 -1.347", "Zr -1.645 -0.950 -1.347", "N 1.632 0.942 -2.655", "N 1.632 -0.942 2.655", "N 0.000 -1.885 -2.655", "N 0.000 1.885 2.655", "N -1.632 0.942 -2.655", "N -1.632 -0.942 2.655", "N 1.630 2.824 0.000", "N -1.630 -2.824 0.000", "N 3.261 0.000 0.000", "N 1.630 -2.824 0.000", "N -3.261 0.000 0.000", "N -1.630 2.824 0.000", "Zr 0.000 0.000 3.925", "Zr 0.000 0.000 -3.925", "Zr 3.222 1.860 -1.320", "Zr 0.000 -3.720 -1.320", "Zr -3.222 1.860 -1.320", "Zr 3.222 -1.860 1.320", "Zr 0.000 3.720 1.320", "Zr -3.222 -1.860 1.320"]}, "notes_on_the_results": {"doubts": ["The two farthest sites differ by 0.106 eV, or 131% of the largest energy near the fault, so the reference is that uncertain."]}, "run_times": ["r²SCAN relaxation of the perfect crystal, in the DFT code (2 atoms): 22 s on 8 vCPUs (AMD EPYC).", "a search of a boundary's structures on the learned potential PET-MAD (28 atoms): 44 s on 16 vCPUs (Intel Xeon).", "r²SCAN relaxation of a fault, with single points of it and of the perfect crystal, in the DFT code (28 atoms): 509 s on 16 vCPUs (AMD EPYC).", "a search of a guest's sites and forms on the learned potential PET-MAD (252 atoms): 53 s on 16 vCPUs (Intel Xeon).", "r²SCAN runs of the wide cell without a guest, in the DFT code, 2 runs (252 atoms): 165 to 936 s each on 16 vCPUs (AMD EPYC).", "r²SCAN relaxation and single point of a guest at one site, in the DFT code, 4 runs (251 atoms): 62 to 95 s each on one H100.", "PBEsol search for the perfect crystal's volume, in the DFT code (2 atoms): 23 s on 8 vCPUs (Intel Xeon).", "PBEsol single points on r²SCAN's structures, in the DFT code (251 atoms): 907 s on 16 vCPUs (Intel Xeon).", "PBEsol single points on r²SCAN's structures, in the DFT code, 2 runs (251 atoms): 45 to 54 s each on one H100.", "RPBE search for the perfect crystal's volume, in the DFT code (2 atoms): 23 s on 8 vCPUs (Intel Xeon).", "RPBE single points on r²SCAN's structures, in the DFT code, 3 runs (251 atoms): 1,073 to 2,176 s each on 16 vCPUs (AMD EPYC 9755, Intel Xeon, Intel Xeon 6975P-C)."]}